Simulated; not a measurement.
{"series": "Adsorption of the hydrides of Si, P, S and Cl on fluorinated bixbyite In₂O₃(111), with 3.4 bridging F per nm²", "what_changes": "the element", "about": "These values are gathered from the members' own records, and the series may have further members that aren't given here. A pair of members is compared in the methods that have both. The methods disagree on it if two put it in opposite orders, each by more than any stated margin, and it's otherwise too close to tell if one is within that margin. Signs are counted likewise. A percentage is null where the mean size is within the margin. Agreement between methods doesn't show that they're right.", "quantities": [{"quantity": "adsorption energy, in eV", "methods_and_checks": ["Plane-wave PAW DFT, with one adsorbate in a periodic slab's cell. A learned potential proposed the poses, r²SCAN+rVV10 relaxed the best, and the other functionals took its lowest structure, which they relaxed again on metals and left as it was elsewhere, so another form may be lower in them. Each value is for the lowest structure found in which the adsorbate stays whole, counted from the clean slab and the free adsorbate, and is negative for binding. A member that reacted in every start, or in effect in its lowest structure, is missing. Reactions weren't searched for and no barrier was calculated, so a member with no remark on a lower product may be only metastable too. Members can also differ in their cell, as each one's coverage shows, and unlike surfaces in their slab's thickness and in how fully they're ended."], "members": [{"member": "PH3", "note": "0.6 per nm²; P bonded to the surface's In at 2.73 Å; its class is unchecked against measurements", "r²SCAN+rVV10": -0.85, "rev-vdW-DF2": -0.73, "RPBE-D3": -0.66, "HSE06-D3": -0.91, "ωB97M-V": -0.8}, {"member": "H2S", "note": "0.6 per nm²; S bonded to the surface's In at 2.73 Å, hydrogen-bonded; the search also met a lower product of a reaction, at -1.08 eV in r²SCAN+rVV10; its class is unchecked against measurements", "r²SCAN+rVV10": -0.88, "rev-vdW-DF2": -0.77, "RPBE-D3": -0.69, "HSE06-D3": -0.92, "ωB97M-V": -0.79}, {"member": "HCl", "note": "0.6 per nm²; Cl partly bonded to the surface's In at 3.08 Å; the search also met a lower product of a reaction, at -1.78 eV in r²SCAN+rVV10; its class is unchecked against measurements", "r²SCAN+rVV10": -0.25, "rev-vdW-DF2": -0.17, "RPBE-D3": -0.1, "HSE06-D3": -0.22, "ωB97M-V": -0.23}], "agreement": {"margin": 0.05, "all methods": {"on_each_member's_sign": {"agree": 3, "disagree": 0}, "on_each_pair's_order": {"agree": 2, "disagree": 0, "too_close_to_tell": 1}}, "rev-vdW-DF2 against r²SCAN+rVV10": {"on_each_member's_sign": {"agree": 3, "disagree": 0}, "on_each_pair's_order": {"agree": 2, "disagree": 0, "too_close_to_tell": 1}, "mean_difference": 0.103, "mean_absolute_difference_as_percent_of_the_mean_size": 15.7, "mean_absolute_difference_in_changes_between_members_as_percent_of_their_mean_size": 6.3}, "RPBE-D3 against r²SCAN+rVV10": {"on_each_member's_sign": {"agree": 3, "disagree": 0}, "on_each_pair's_order": {"agree": 2, "disagree": 0, "too_close_to_tell": 1}, "mean_difference": 0.177, "mean_absolute_difference_as_percent_of_the_mean_size": 26.8, "mean_absolute_difference_in_changes_between_members_as_percent_of_their_mean_size": 6.3}, "HSE06-D3 against r²SCAN+rVV10": {"on_each_member's_sign": {"agree": 3, "disagree": 0}, "on_each_pair's_order": {"agree": 2, "disagree": 0, "too_close_to_tell": 1}, "mean_difference": -0.0233, "mean_absolute_difference_as_percent_of_the_mean_size": 6.6, "mean_absolute_difference_in_changes_between_members_as_percent_of_their_mean_size": 14.3}, "ωB97M-V against r²SCAN+rVV10": {"on_each_member's_sign": {"agree": 3, "disagree": 0}, "on_each_pair's_order": {"agree": 2, "disagree": 0, "too_close_to_tell": 1}, "mean_difference": 0.0533, "mean_absolute_difference_as_percent_of_the_mean_size": 8.1, "mean_absolute_difference_in_changes_between_members_as_percent_of_their_mean_size": 11.1}}}]}